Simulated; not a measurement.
{"property": "nucleation of a metal on a surface: a small cluster, flat against heaped", "metal": "Sn", "atoms": 5, "substrate": "Mo(110)", "series": ["Sn clusters on Mo(110), by the number of atoms", "Clusters of 5 atoms on Mo(110), by the metal", "Clusters of 5 Sn atoms, by the substrate"], "slab": "The slab was cut from the bulk crystal, and its lowest 48 atoms are held. Its cell has 96 atoms.", "method": "Plane-wave PAW DFT, with a dipole correction, a 3×3 k-mesh and 0.15 eV of Gaussian smearing, from which the energies are extrapolated to none. r²SCAN+rVV10 (cutoff 450 eV) chose the structures. RPBE (420 eV) and PBEsol (420 eV) relaxed those again wherever they give a value, with no wider search. Each of these has its own lattice constant. In the DFT code each final energy had a search for lower electronic states with collinear spins, which doesn't try every magnetic order. There is no spin–orbit, zero-point or thermal term, and no vibrations were calculated. The free atom is in each method's lowest state, which needn't be the real atom's.", "search": "The learned potentials PET-MAD-S v1.6.0 and PET-OMat-S v1.0.0 (with D3) relaxed 200 random, grown and altered starts, and any that split or came within 4.3 Å of its periodic image was dropped. r²SCAN+rVV10 at 450 eV on a 2×2 k-mesh shifted off Γ began to relax 16 of their low structures, and went on with 6, of which 3 had the full settings. A potential also chose some of the relaxations' steps, but every structure here ends on DFT's own forces (at most 0.06 eV/Å, or 0.08 in the other relaxed methods).", "definitions": "A cluster is heaped if an atom sits on top of others, or stands over 1.2 Å above one and clearly further from the slab, so an upright one counts. Any other is called flat, and can be tilted, puckered or even three-dimensional. Either may be a saddle. One under which a bond of the slab has parted counts apart, as reacted. Reactions, alloying and defects weren't searched for. But for their difference, the energies are of the lower of flat and heaped, and a positive binding is a gain.", "known_errors": "This method missed our own marks against measurements. In r²SCAN+rVV10, dimers' binding on metals had a median error of 47% (0.09 eV; always guessing the measured median gives 34%), too strong in 6 of 14, with the right sign in 10 of 11 changes over 0.1 eV. Lone atoms' binding, nearly all on metals, had a median error of 26% (0.53 eV; always guessing the measured median gives 15%), too strong in 21 of 26, with the right sign in 48 of 62 changes over 0.1 eV. Whether the flat cluster of six is the lower gave the observed wetting in 50 of 59 pairs, and wrongly said 'wets' in 9 and 'does not wet' in 0, while guessing that metals alone are wetted gets 50. No nitride, silica or passivated face was among these. A search of twice the effort from another seed, on 25 random pairs of this sort, ended over 0.1 eV lower for 8 of 129 structures and as much higher for 1 (by at most 1.2 eV, or 11% of that one's binding against free atoms). It found 6 forms that the first hadn't, and missed 3. With a denser mesh (and a metal one layer thicker) or a wider sheet, the binding per atom of 12 clusters of four against free atoms moved by at most 0.09 eV (2%). Heaped less flat moved by at most 0.11 eV (10% of its mean size), but for one case whose new search missed the lowest heap, by 2.0 eV.", "doubts": ["Some of these results are doubtful; see the notes after them."], "energies_eV": {"heaped less flat, for the whole cluster (positive if flat is lower)": {"r²SCAN+rVV10": 1.27, "RPBE": 1.04, "PBEsol": 1.19}, "binding per atom, against lone adatoms": {"r²SCAN+rVV10": 0.09, "RPBE": 0.06, "PBEsol": 0.12}, "binding of the last atom, against a lone adatom": {"r²SCAN+rVV10": -0.04, "RPBE": -0.06, "PBEsol": 0.03}, "binding per atom, against free atoms": {"r²SCAN+rVV10": 4.74, "RPBE": 3.93, "PBEsol": 4.84}, "binding against two clusters, of 3 and 2 atoms": {"r²SCAN+rVV10": -0.08, "RPBE": -0.1, "PBEsol": -0.02}}, "agreement_on_the_sign": {"heaped less flat, for the whole cluster (positive if flat is lower)": "all 3 methods agree", "binding per atom, against lone adatoms": "all 3 methods agree"}, "structures_in_r²SCAN+rVV10": {"surface_cell_ang": [[10.89, -7.7], [7.26, 10.27]], "flat": {"shape": "planar", "raised_atoms": 0, "distances_between_neighbours_ang": [2.99, 3.0, 3.04, 3.08, 3.09], "each_atom's_nearest_in_the_slab_ang": ["Mo 2.74, Mo 2.86, Mo 3.01", "Mo 2.82, Mo 2.93, Mo 3.19", "Mo 2.75, Mo 2.98", "Mo 2.74, Mo 3.05", "Mo 2.85, Mo 2.85, Mo 3.06"], "heights_over_the_clean_slab's_highest_atom_but_H_ang": [2.28, 2.44, 2.39, 2.4, 2.37], "largest_move_of_a_slab_atom_but_H_ang": 0.11, "bader_charge_e": -0.35, "atoms'_Hirshfeld_moments_muB": [0.0, 0.0, 0.0, 0.0, 0.0], "moment_of_the_cell_muB": 0.0, "work_function_eV": 4.72, "binding_within_the_cluster_lifted_off_and_frozen_eV": 9.54, "binding_of_that_frozen_cluster_to_the_slab_eV": 14.18, "distance_to_its_periodic_image_ang": 6.5, "atoms_from_its_middle_ang": ["Sn -3.91 1.02 -0.10", "Sn -0.93 1.18 0.07", "Sn -0.18 -1.81 0.01", "Sn 2.16 1.26 0.03", "Sn 2.86 -1.65 -0.01"], "nearest_slab_atoms_ang": ["Mo 2.75 2.37 -2.41", "Mo -4.59 -0.32 -2.38", "Mo -0.98 -2.88 -2.39", "Mo 0.02 2.34 -2.32", "Mo 1.75 -2.86 -2.34", "Mo 3.64 -0.21 -2.35", "Mo -2.69 2.36 -2.31", "Mo -1.87 -0.30 -2.28", "Mo 0.89 -0.25 -2.29", "Mo -5.47 2.33 -2.32", "Mo 4.52 -2.82 -2.30"]}, "heaped": {"shape": "three-dimensional", "raised_atoms": 1, "distances_between_neighbours_ang": [2.93, 2.93, 3.16, 3.16, 3.16, 3.16, 3.2, 3.21], "each_atom's_nearest_in_the_slab_ang": ["Mo 2.67, Mo 3.04", "Mo 2.83, Mo 2.83, Mo 3.06", "Mo 2.67, Mo 3.03", "Mo 4.36", "Mo 2.83, Mo 2.83, Mo 3.06"], "heights_over_the_clean_slab's_highest_atom_but_H_ang": [2.35, 2.35, 2.35, 4.46, 2.35], "largest_move_of_a_slab_atom_but_H_ang": 0.09, "bader_charge_e": -0.35, "atoms'_Hirshfeld_moments_muB": [0.0, 0.0, 0.0, 0.0, 0.0], "moment_of_the_cell_muB": 0.0, "work_function_eV": 4.44, "binding_within_the_cluster_lifted_off_and_frozen_eV": 11.21, "binding_of_that_frozen_cluster_to_the_slab_eV": 11.23, "distance_to_its_periodic_image_ang": 8.5, "atoms_from_its_middle_ang": ["Sn -1.17 -1.66 -0.42", "Sn 1.98 -1.40 -0.42", "Sn 1.17 1.66 -0.42", "Sn 0.00 0.00 1.68", "Sn -1.97 1.40 -0.42"], "nearest_slab_atoms_ang": ["Mo -1.86 -2.63 -2.81", "Mo 1.86 2.63 -2.81", "Mo 0.86 -2.61 -2.72", "Mo -2.74 -0.06 -2.72", "Mo 2.75 0.06 -2.71", "Mo -0.86 2.61 -2.71", "Mo 0.00 0.00 -2.68", "Mo -3.64 2.58 -2.70", "Mo 3.64 -2.57 -2.70"]}}, "lone_adatom": {"binding_against_the_free_atom_eV": {"r²SCAN+rVV10": 4.65, "RPBE": 3.86, "PBEsol": 4.72}, "in_r²SCAN+rVV10": {"each_atom's_nearest_in_the_slab_ang": ["Mo 2.73, Mo 2.73, Mo 3.06, Mo 3.07"], "heights_over_the_clean_slab's_highest_atom_but_H_ang": [2.18], "largest_move_of_a_slab_atom_but_H_ang": 0.08, "bader_charge_e": -0.14, "atoms'_Hirshfeld_moments_muB": [0.0], "moment_of_the_cell_muB": 0.0, "work_function_eV": 4.75}}, "free_atom's_unpaired_electrons": {"r²SCAN+rVV10": 2.0, "RPBE": 2.0, "PBEsol": 2.0}, "clean_slab_in_r²SCAN+rVV10": {"work_function_eV": 4.75}, "other_runs": "Those of the lone adatom, the clean slab and the other references are in this pair's record of two atoms, and each smaller cluster's in its own.", "notes_on_the_results": {"doubts": ["The program questioned the state or energy of the free atom in PBEsol (fractionally_occupied_shell)."]}, "run_times": ["search for a cluster's structures on the learned potential PET-MAD-S v1.6.0 (101 atoms): 372 s on 8 vCPUs (AMD EPYC).", "search for a cluster's structures on the learned potential PET-OMat-S v1.0.0 (101 atoms): 266 s on 8 vCPUs (AMD EPYC).", "r²SCAN+rVV10 points of a first look at a cluster (first steps chosen on PET-MAD-S v1.6.0, corrected to them), in the DFT code, 7 runs (101 atoms): 254 to 435 s each on 8 vCPUs (AMD EPYC 9755).", "r²SCAN+rVV10 points of a first look at a cluster (first steps chosen on PET-OMat-S v1.0.0, corrected to them), in the DFT code, 9 runs (101 atoms): 206 to 469 s each on 8 vCPUs (AMD EPYC 9755, Intel Xeon).", "r²SCAN+rVV10 points that relax a cluster (first steps chosen on PET-MAD-S v1.6.0, corrected to them), in the DFT code, 5 runs (101 atoms): 163 to 199 s each on 8 vCPUs (AMD EPYC 9755).", "r²SCAN+rVV10 points that relax a cluster, with the search for lower states (first steps chosen on PET-MAD-S v1.6.0, corrected to them), in the DFT code, 2 runs (101 atoms): 1,248 to 1,288 s each on 32 vCPUs (AMD EPYC 9755, Intel Xeon).", "r²SCAN+rVV10 points that relax a cluster, with the search for lower states (first steps chosen on PET-OMat-S v1.0.0, corrected to them), in the DFT code (101 atoms): 1,244 s on 32 vCPUs (AMD EPYC 9755).", "RPBE points that relax a cluster, with the search for lower states (first steps chosen on PET-MAD-S v1.6.0, corrected to them), in the DFT code (101 atoms): 472 s on 32 vCPUs (AMD EPYC 9755).", "PBEsol points that relax a cluster, with the search for lower states (first steps chosen on PET-MAD-S v1.6.0, corrected to them), in the DFT code (101 atoms): 389 s on 32 vCPUs (Intel Xeon).", "r²SCAN+rVV10 single points of a cluster lifted off its slab, with the search for lower states, in the DFT code, 2 runs (5 atoms): 124 to 162 s each on 8 vCPUs (AMD EPYC 9755).", "RPBE points that relax a cluster, with the search for lower states (first steps chosen on PET-OMat-S v1.0.0, corrected to them), in the DFT code (101 atoms): 436 s on 32 vCPUs (AMD EPYC 9755).", "PBEsol points that relax a cluster, with the search for lower states (first steps chosen on PET-OMat-S v1.0.0, corrected to them), in the DFT code (101 atoms): 280 s on 32 vCPUs (Intel Xeon)."]}